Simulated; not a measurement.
{"formula": "Ca3Lu4O9", "space_group": "R3", "property": "Bader charges", "method": {"name": "r²SCAN, with Bader's analysis of the density", "program": "our DFT code", "known_error": "In our tests on over 100 crystals, our DFT code's and VASP's mean charges of an element differed by 0.01 e in the median, and by about 0.3 e at most, in perchlorates, where our DFT code's match a calculation with all the electrons."}, "notes": ["A Bader charge is not an oxidation state: in a salt it's usually smaller, and in an alloy it also counts how the atoms share the space.", "Our own script averages the atoms' charges, and gives any maximum of the density on a bond between two like atoms of a non-metal or metalloid to those atoms.", "The remaining notes are on the crystal's structure and ground state.", "The gap in r²SCAN is typically 20 to 30% too narrow, by our tests."], "structure": {"cell": {"a": 5.705, "c": 24.493}, "sites": [["Ca", "3a", 0, 0, 0], ["Ca", "3a", 0, 0, 0.1749], ["Ca", "3a", 0, 0, 0.5614], ["Lu", "3a", 0, 0, 0.3054], ["Lu", "3a", 0, 0, 0.4308], ["Lu", "3a", 0, 0, 0.7431], ["Lu", "3a", 0, 0, 0.8702], ["O", "9b", 0.0246, 0.7167, 0.3701], ["O", "9b", 0.0585, 0.3444, 0.4793], ["O", "9b", 0.0575, 0.7159, 0.919]], "relaxed_in": "r²SCAN", "starting_structure": "a guess, made by putting other elements into another crystal's structure, and relaxing or resizing it with learned potentials"}, "values": {"mean_charges_e": {"Ca": 1.57, "Lu": 2.14, "O": -1.47}, "mean_basin_volumes_Å3": {"Ca": 12.8, "Lu": 12.0, "O": 15.9}}, "ground_state": {"method": "r²SCAN", "program": "our DFT code", "energy_above_hull_meV_per_atom": 96, "magnetic_order": "none"}, "run_times": {"this_property": ["Our DFT code, r²SCAN single point with Bader charges (16 atoms, 196 k-points): 37 s on 4 vCPUs (AMD EPYC)."]}}